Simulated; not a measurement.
{"formula": "CoV3S6", "space_group": "P6_322", "property": "magnetic ground state among collinear orders", "method": {"name": "r²SCAN", "program": "dft", "known_error": "On metals of V to Ni other than oxides and halides in our tests, it told rightly whether a magnet has a net moment or is an antiferromagnet in 82 of 96, made strong magnets' net moments 14% too large on average, and gave moments to 13 of 22 that have no magnetic order. Its competing phases and elements may have used any of our builds. Put on one zero, their energies agreed within 0.13 meV per atom in nine of ten, but about one magnetic run in fifty ended in another state."}, "notes": ["The moments are spins alone, and a site's is that within a sphere whose radius is about 0.4 of its atom's shortest bond.", "A label such as V1 counts that element's sites, in the structure's order.", "Plain r²SCAN's moments in the antiferromagnetic metals that we tested were about right where the measured ones are large, but 1 to 2 μB too high where those are about 2 μB or less. Plain r²SCAN also gives moments, small or large, to many metals that have no magnetic order.", "Without a U, r²SCAN can turn an insulating sulfide or selenide with moments into a metal, as r²SCAN did GaV₄S₈ in our tests, though most such metals had no gap in HSE06 either."], "caution": "Some of these results are doubtful; see the notes after them.", "structure": {"cell": {"a": 5.555, "c": 11.733}, "sites": [["Co", "2c", "1/3", "2/3", 0.25], ["V", "2a", 0, 0, 0], ["V", "4f", "1/3", "2/3", 0.5023], ["S", "12i", -0.0015, 0.3324, 0.624]], "relaxed_in": "r²SCAN", "starting_structure": "a guess, made by putting other elements into another crystal's structure, and relaxing or resizing it with learned potentials"}, "values": {"magnetic_order": "antiferromagnetic", "kind_of_order_is_decided_in_this_method": true, "net_moment_μB_per_formula_unit": 0.0, "site_moments_μB": {"Co": [2.01, -2.01], "V1": [0.47, -0.47], "V2": [0.37, -0.37], "S": [0.05, -0.05, 0.02, -0.02]}, "list_of_orders": [{"order": "the ground state's order (spins opposed in 2/3 of the Co–Co pairs at 5.55 Å and 2/3 at 6.67 Å)", "energy_meV_per_magnetic_atom": -29}, {"order": "spins opposed in 2/3 of the Co–Co pairs at 5.55 Å and 1/3 at 6.67 Å (0.4 μB on only 2/3 of the V)", "energy_meV_per_magnetic_atom": -12.0}, {"order": "parallel spins (0.1 μB on V)", "energy_meV_per_magnetic_atom": 0}, {"order": "spins opposed in none of the Co–Co pairs at 5.55 Å and all at 6.67 Å (0.2 μB on only 1/3 of the V)", "energy_meV_per_magnetic_atom": 14.5}]}, "ground_state": {"method": "r²SCAN", "program": "dft", "energy_above_hull_meV_per_atom": 47}, "notes_on_the_results": {"notes": ["By their coarse meshes of k-points, the list's energies can be several meV off.", "Spins are opposed in 2/3 of the Co–Co pairs at 5.56 Å and in 2/3 at 6.69 Å. The spins form alternating (110) layers, 2.8 Å apart.", "This is the lowest state found from 17 collinear starts. The list's distances and energies, per Co, are from rougher runs with fewer k-points, on the structure relaxed from parallel spins. With the two compared states relaxed and with the full k-points, this state lies 33 meV per Co below parallel spins. The list leaves out further states, from +18.1 up.", "In its magnetic order, a distortion shifts atoms by up to 0.01 Å, which is averaged out in the structure that is given."]}}